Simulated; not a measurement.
{"material": "P6₃/mmc Mg₃BN₃(10-10) on P4₂/nmc HfO₂(100)", "family": "junctions of semiconductors and insulators", "design": {"substrate": "HfO2 P4_2/nmc", "film": "Mg3BN3", "fit": 1}, "method": "One abrupt interface between two stoichiometric slabs in vacuum, at 0 K, with the film strained to the substrate. Indices are on the axes of each space group's standard setting. Each crystal was relaxed beforehand in r²SCAN+rVV10 in VASP. The learned potential PET-MAD ranked its faces and endings, and with D3 chose the arrangement, and but for magnetic metals and some other magnets set the film's thinning and inner displacements and each slab's far face, which DFT holds as they are. r²SCAN+rVV10 in our DFT code (PAW, 480 eV, dipole correction) relaxed up to 6 Å on each side of the interface, and the same atoms of each slab alone, for up to three pairs of endings. The values are those of the pair with the highest work of separation less the cost of its two cuts, which is the potential's less what the bare slabs gain in DFT. Band edges are those of the unstrained bulk crystals in HSE06, plus any spin–orbit shift from r²SCAN in VASP, lined up by the atoms' potentials in each slab's middle, and followed to the interface along any field there.", "check_against_measurements": {"summary": "The valence offsets were compared with published measurements on 103 pairs, whatever face was measured, and the conduction offsets on 40, many of them derived from measured gaps. They were 0.91 and 0.93 eV off (root mean square). Half of the valence offsets were within 0.38 eV, but 19 missed by over 1 eV, and the worst by 3.9 eV. Sorted afterwards, those with a face that is said to be made neutral by a partly filled plane, or with a warning of a field, did no better than predicting no change, and those with a gap of over 6 eV were about 1.2 eV off. The work and the dipole are unchecked. About a fifth of the library was added after this comparison: most of its magnets, ordered alloys and semimetals, every crystal of over 24 atoms, and those with Pr, Nd or a noble gas.", "properties": {"valence offset": {"bar": "missed, with a mean error in a change of 0.92 eV, against a bar of 0.35 and 1.76 for predicting no change", "least_change_taken_as_resolved": "0.95 eV"}, "conduction offset": {"bar": "missed, with a mean error in a change of 0.70 eV, against a bar of 0.35 and 1.42 for predicting no change", "least_change_taken_as_resolved": "0.95 eV"}}}, "warnings": ["Nothing tests how far the two crystals would react in time, or whether this interface could be grown. Other faces, endings or oxygen contents can give very different values."], "substrate": {"formula": "HfO2", "space_group": "P4_2/nmc", "lattice_lengths_A": [3.564, 3.564, 5.152], "face": "(100)", "cells_in_the_ending": 1, "outer_planes_before_relaxing": "HfO₂, HfO₂ at 1.8 Å", "on_the_relaxed_bare_face": "each element's outermost atom lies at a depth of 0.0 Å for O and 0.3 Å for Hf", "hse06_gap_eV": 6.3, "r2scan_rvv10_gap_without_spin_orbit_coupling_eV": 5.16, "spin_orbit_coupling_included": true, "bare_ionisation_energy_eV": 7.18, "bare_electron_affinity_eV": 0.88}, "film": {"formula": "Mg3BN3", "space_group": "P6_3/mmc", "lattice_lengths_A": [3.521, 3.521, 15.99], "face": "(10-10)", "cells_in_the_ending": 1, "outer_planes_before_relaxing": "Mg₂N, Mg₂B₂N₄ at 1.0 Å, Mg₂N at 2.0 Å", "on_the_relaxed_bare_face": "each element's outermost atom lies at a depth of 0.0 Å for N, 0.0 Å for Mg and 0.9 Å for B", "note": "The lattice lengths are the unstrained crystal's, and the bare levels the strained film's.", "hse06_gap_eV": 2.58, "r2scan_rvv10_gap_without_spin_orbit_coupling_eV": 1.81, "spin_orbit_coupling_included": false, "bare_ionisation_energy_eV": 4.67, "bare_electron_affinity_eV": 2.09}, "fit": "1 cell of Mg₃BN₃(10-10) on 3 of HfO₂(100), with [1-210] along [010], in 55.1 Å² and 183 atoms; the film is strained by +1.2% and −3.3% in the plane and +0.7% along its normal", "values": {"valence_offset_eV": 1.97, "conduction_offset_eV": -1.76, "work_of_separation_J_per_m2": 2.02, "shortest_distance_across_A": 1.98, "interface_dipole_eV": -0.55, "alignment": "straddling (type I), with the lower conduction edge in Mg₃BN₃ and the higher valence edge in Mg₃BN₃"}, "standard_errors": {}, "definitions": {"valence_offset_eV": "The film's valence edge less the substrate's.", "conduction_offset_eV": "The film's conduction edge less the substrate's.", "work_of_separation_J_per_m2": "The energy to part the interface into two relaxed slabs, with the film still strained.", "shortest_distance_across_A": "The shortest distance between an atom of the substrate and one of the film.", "interface_dipole_eV": "How far joining raises the film's levels against the substrate's, from where a common vacuum level puts them."}, "search": ["the learned potential PET-MAD, with D3's dispersion, relaxed 32 placings, and has a work of separation of 2.05 J/m² for this one", "HfO₂ ends, before relaxing and in one cell of its face, in HfO₂, HfO₂ at 1.8 Å", "Mg₃BN₃ ends, before relaxing and in one cell of its face, in Mg₂N, Mg₂B₂N₄ at 1.0 Å, Mg₂N at 2.0 Å"], "other_endings": [], "bonding": "shortest distance across 1.98 Å (Mg–O, the film's atom first); contacts within 1.17 times their covalent radii and 0.7 Å of both atoms' shortest: Mg–O 9.1 per nm² at 1.98–2.42 Å, N–Hf 5.4 per nm² at 2.07–2.38 Å, B–Hf 3.6 per nm² at 2.84–2.93 Å", "structure": {"cell_A": [[3.564, 0.0, 0.0], [0.0, 15.457, 0.0], [0.0, 0.0, 50.4]], "symbols": "Hf O O Hf O O Hf O O Hf O O Hf O O Hf O O Hf O O Hf O O Hf O O Hf O O Hf O O Hf O O Hf O O Hf O O Hf O O Hf O O Hf O O Hf O O Hf O O Hf O O Hf O O Hf O O Hf O O Hf O O Hf O O Hf O O Hf O O Hf O O Hf O O Hf O O Hf O O Hf O O Hf O O Mg Mg N Mg Mg B B N N N N Mg Mg N Mg Mg N Mg Mg B B N N N N Mg Mg N Mg Mg N Mg Mg B B N N N N Mg Mg N Mg Mg N Mg Mg B B N N N N Mg Mg N Mg Mg N Mg Mg B B N N N N Mg Mg N Mg Mg N Mg Mg B B N N N N Mg Mg N", "substrate_atoms": 99, "positions_from_the_learned_potential_A": [[3.56, 2.05, 7.15], [1.78, 0.91, 6.81], [1.78, 3.34, 6.88], [1.78, 14.98, 8.42], [0.0, 0.69, 8.66], [3.56, 3.31, 8.71], [0.0, 2.52, 10.64], [1.78, 1.57, 10.63], [1.78, 4.14, 10.48], [1.78, 0.0, 12.32], [0.0, 1.04, 12.32], [0.0, 3.61, 12.32], [0.0, 2.58, 14.1], [1.78, 1.54, 14.1], [1.78, 4.11, 14.1], [1.78, 0.0, 15.88], [0.0, 1.04, 15.88], [0.0, 3.61, 15.88], [0.0, 2.58, 17.66], [1.78, 1.54, 17.66], [1.78, 4.11, 17.66], [1.78, 0.0, 19.44], [0.0, 1.04, 19.44], [0.0, 3.61, 19.44], [0.0, 2.55, 21.18], [1.78, 1.55, 21.22], [1.7, 4.12, 21.23], [1.83, 15.36, 23.28], [0.02, 0.95, 23.11], [3.38, 3.52, 23.03], [0.01, 2.45, 24.74], [1.74, 1.44, 24.84], [1.4, 4.04, 24.95], [3.56, 7.2, 7.15], [1.78, 6.06, 6.81], [1.78, 8.49, 6.88], [1.78, 4.68, 8.42], [0.0, 5.85, 8.66], [3.56, 8.47, 8.71], [0.0, 7.67, 10.64], [1.78, 6.72, 10.63], [1.78, 9.29, 10.48], [1.78, 5.15, 12.32], [0.0, 6.19, 12.32], [0.0, 8.77, 12.32], [0.0, 7.73, 14.1], [1.78, 6.69, 14.1], [1.78, 9.27, 14.1], [1.78, 5.15, 15.88], [0.0, 6.19, 15.88], [0.0, 8.77, 15.88], [0.0, 7.73, 17.66], [1.78, 6.69, 17.66], [1.78, 9.27, 17.66], [1.78, 5.15, 19.44], [0.0, 6.19, 19.44], [0.0, 8.77, 19.44], [0.01, 7.67, 21.15], [1.8, 6.7, 21.16], [1.84, 9.29, 21.19], [1.79, 5.03, 23.1], [0.03, 6.11, 22.92], [0.1, 8.77, 22.88], [0.07, 7.63, 24.57], [1.9, 6.5, 24.62], [1.95, 9.13, 24.68], [3.56, 12.35, 7.15], [1.78, 11.22, 6.81], [1.78, 13.65, 6.88], [1.78, 9.83, 8.42], [0.0, 11.0, 8.66], [3.56, 13.62, 8.71], [0.0, 12.83, 10.64], [1.78, 11.87, 10.63], [1.78, 14.44, 10.48], [1.78, 10.3, 12.32], [0.0, 11.34, 12.32], [0.0, 13.92, 12.32], [0.0, 12.88, 14.1], [1.78, 11.84, 14.1], [1.78, 14.42, 14.1], [1.78, 10.3, 15.88], [0.0, 11.34, 15.88], [0.0, 13.92, 15.88], [0.0, 12.88, 17.66], [1.78, 11.84, 17.66], [1.78, 14.42, 17.66], [1.78, 10.3, 19.44], [0.0, 11.34, 19.44], [0.0, 13.92, 19.44], [3.52, 12.92, 21.25], [1.74, 11.87, 21.3], [1.87, 14.45, 21.31], [1.68, 10.23, 22.98], [3.44, 11.31, 23.15], [0.16, 13.82, 23.14], [3.27, 12.67, 24.82], [1.52, 11.69, 25.09], [2.22, 14.41, 25.09], [2.91, 1.81, 43.59], [2.91, 13.38, 43.59], [2.91, 15.33, 43.58], [1.13, 7.6, 42.45], [1.12, 15.32, 42.66], [1.13, 3.91, 42.74], [1.13, 11.29, 42.73], [1.13, 5.21, 42.58], [1.13, 2.55, 42.79], [1.12, 12.65, 42.78], [1.13, 9.98, 42.58], [2.91, 5.6, 41.61], [2.91, 9.59, 41.61], [2.91, 7.6, 41.6], [1.13, 1.87, 40.67], [1.12, 13.33, 40.66], [1.13, 15.33, 40.62], [2.91, 7.6, 39.55], [2.91, 15.33, 39.6], [2.91, 3.74, 39.58], [2.91, 11.47, 39.58], [2.91, 5.07, 39.55], [2.91, 2.4, 39.62], [2.91, 12.8, 39.62], [2.91, 10.13, 39.55], [1.13, 5.63, 38.57], [1.13, 9.57, 38.57], [1.13, 7.6, 38.57], [2.91, 1.84, 37.54], [2.91, 13.36, 37.54], [2.91, 15.33, 37.54], [1.13, 7.6, 36.52], [1.13, 15.33, 36.52], [1.13, 3.74, 36.52], [1.13, 11.47, 36.52], [1.13, 5.07, 36.52], [1.13, 2.41, 36.52], [1.13, 12.8, 36.52], [1.12, 10.13, 36.52], [2.91, 5.63, 35.5], [2.91, 9.57, 35.5], [2.91, 7.6, 35.5], [1.13, 1.84, 34.47], [1.13, 13.36, 34.47], [1.13, 15.33, 34.47], [2.91, 7.6, 33.45], [2.91, 15.33, 33.45], [2.91, 3.74, 33.45], [2.91, 11.47, 33.45], [2.91, 5.07, 33.45], [2.91, 2.41, 33.45], [2.91, 12.8, 33.44], [2.91, 10.13, 33.45], [1.13, 5.63, 32.43], [1.13, 9.57, 32.43], [1.13, 7.6, 32.43], [2.97, 1.86, 31.34], [2.97, 13.38, 31.36], [2.96, 15.35, 31.33], [1.04, 7.61, 30.44], [1.18, 15.41, 30.22], [1.15, 3.66, 30.31], [1.14, 11.5, 30.37], [1.08, 4.98, 30.44], [1.22, 2.33, 30.2], [1.21, 12.83, 30.3], [1.09, 10.17, 30.45], [2.88, 5.59, 29.48], [2.88, 9.59, 29.48], [2.81, 7.59, 29.52], [1.35, 1.83, 28.04], [1.29, 13.34, 28.25], [1.21, 15.31, 28.07], [2.53, 7.56, 27.56], [2.96, 15.09, 26.99], [3.0, 3.81, 27.27], [2.99, 11.52, 27.4], [2.84, 5.12, 27.46], [3.22, 2.51, 27.03], [3.16, 12.83, 27.19], [2.87, 10.21, 27.51], [1.15, 5.54, 26.29], [1.16, 9.73, 26.38], [0.66, 7.67, 26.55]], "relaxed_positions_A": [[3.56, 2.05, 7.15], [1.78, 0.91, 6.81], [1.78, 3.34, 6.88], [1.78, 14.98, 8.42], [0.0, 0.69, 8.66], [3.56, 3.31, 8.71], [0.0, 2.52, 10.64], [1.78, 1.57, 10.63], [1.78, 4.14, 10.48], [1.78, 0.0, 12.32], [0.0, 1.04, 12.32], [0.0, 3.61, 12.32], [0.0, 2.58, 14.1], [1.78, 1.54, 14.1], [1.78, 4.11, 14.1], [1.78, 0.0, 15.88], [0.0, 1.04, 15.88], [0.0, 3.61, 15.88], [0.0, 2.58, 17.66], [1.78, 1.54, 17.66], [1.78, 4.11, 17.66], [1.78, 0.0, 19.44], [0.0, 1.04, 19.44], [0.0, 3.61, 19.44], [-0.0, 2.55, 21.19], [1.77, 1.55, 21.21], [1.7, 4.12, 21.23], [1.81, 15.35, 23.27], [0.01, 0.96, 23.1], [3.39, 3.53, 23.04], [0.01, 2.45, 24.74], [1.73, 1.43, 24.83], [1.4, 4.03, 24.95], [3.56, 7.2, 7.15], [1.78, 6.06, 6.81], [1.78, 8.49, 6.88], [1.78, 4.68, 8.42], [0.0, 5.85, 8.66], [3.56, 8.47, 8.71], [0.0, 7.67, 10.64], [1.78, 6.72, 10.63], [1.78, 9.29, 10.48], [1.78, 5.15, 12.32], [0.0, 6.19, 12.32], [0.0, 8.77, 12.32], [0.0, 7.73, 14.1], [1.78, 6.69, 14.1], [1.78, 9.27, 14.1], [1.78, 5.15, 15.88], [0.0, 6.19, 15.88], [0.0, 8.77, 15.88], [0.0, 7.73, 17.66], [1.78, 6.69, 17.66], [1.78, 9.27, 17.66], [1.78, 5.15, 19.44], [0.0, 6.19, 19.44], [0.0, 8.77, 19.44], [0.01, 7.67, 21.15], [1.8, 6.7, 21.15], [1.84, 9.29, 21.2], [1.78, 5.03, 23.1], [0.03, 6.11, 22.9], [0.11, 8.78, 22.88], [0.05, 7.63, 24.56], [1.89, 6.48, 24.61], [1.96, 9.13, 24.68], [3.56, 12.35, 7.15], [1.78, 11.22, 6.81], [1.78, 13.65, 6.88], [1.78, 9.83, 8.42], [0.0, 11.0, 8.66], [3.56, 13.62, 8.71], [0.0, 12.83, 10.64], [1.78, 11.87, 10.63], [1.78, 14.44, 10.48], [1.78, 10.3, 12.32], [0.0, 11.34, 12.32], [0.0, 13.92, 12.32], [0.0, 12.88, 14.1], [1.78, 11.84, 14.1], [1.78, 14.42, 14.1], [1.78, 10.3, 15.88], [0.0, 11.34, 15.88], [0.0, 13.92, 15.88], [0.0, 12.88, 17.66], [1.78, 11.84, 17.66], [1.78, 14.42, 17.66], [1.78, 10.3, 19.44], [0.0, 11.34, 19.44], [0.0, 13.92, 19.44], [3.52, 12.92, 21.25], [1.74, 11.87, 21.29], [1.86, 14.45, 21.31], [1.68, 10.23, 22.99], [3.45, 11.32, 23.14], [0.14, 13.83, 23.14], [3.28, 12.68, 24.82], [1.54, 11.69, 25.05], [2.19, 14.39, 25.09], [2.92, 1.81, 43.61], [2.91, 13.38, 43.61], [2.91, 15.32, 43.6], [1.13, 7.6, 42.48], [1.13, 15.32, 42.69], [1.13, 3.91, 42.76], [1.13, 11.29, 42.76], [1.13, 5.21, 42.61], [1.14, 2.55, 42.81], [1.13, 12.65, 42.81], [1.13, 9.98, 42.61], [2.92, 5.6, 41.64], [2.92, 9.59, 41.64], [2.92, 7.6, 41.63], [1.13, 1.87, 40.69], [1.13, 13.33, 40.69], [1.13, 15.33, 40.65], [2.92, 7.6, 39.58], [2.92, 15.33, 39.62], [2.92, 3.74, 39.61], [2.92, 11.47, 39.61], [2.92, 5.07, 39.57], [2.92, 2.4, 39.65], [2.92, 12.8, 39.64], [2.92, 10.13, 39.58], [1.13, 5.63, 38.59], [1.13, 9.57, 38.6], [1.13, 7.6, 38.6], [2.92, 1.84, 37.56], [2.92, 13.36, 37.56], [2.92, 15.33, 37.56], [1.13, 7.6, 36.54], [1.13, 15.33, 36.54], [1.13, 3.74, 36.55], [1.13, 11.47, 36.54], [1.14, 5.07, 36.54], [1.13, 2.4, 36.55], [1.13, 12.8, 36.54], [1.13, 10.13, 36.55], [2.92, 5.63, 35.52], [2.92, 9.57, 35.53], [2.92, 7.6, 35.52], [1.13, 1.84, 34.49], [1.13, 13.36, 34.49], [1.13, 15.33, 34.49], [2.92, 7.6, 33.47], [2.92, 15.33, 33.47], [2.92, 3.74, 33.47], [2.92, 11.47, 33.47], [2.92, 5.07, 33.47], [2.92, 2.4, 33.47], [2.92, 12.8, 33.47], [2.91, 10.13, 33.48], [1.13, 5.63, 32.45], [1.13, 9.57, 32.46], [1.13, 7.6, 32.45], [2.98, 1.86, 31.37], [2.98, 13.38, 31.38], [2.97, 15.35, 31.35], [1.06, 7.61, 30.46], [1.19, 15.41, 30.24], [1.15, 3.65, 30.33], [1.15, 11.48, 30.38], [1.09, 4.98, 30.46], [1.22, 2.33, 30.22], [1.22, 12.82, 30.31], [1.1, 10.16, 30.46], [2.89, 5.58, 29.5], [2.89, 9.59, 29.49], [2.83, 7.59, 29.53], [1.34, 1.83, 28.06], [1.31, 13.34, 28.26], [1.22, 15.31, 28.09], [2.55, 7.53, 27.57], [2.96, 15.1, 27.0], [3.0, 3.8, 27.28], [3.01, 11.52, 27.39], [2.84, 5.11, 27.48], [3.21, 2.5, 27.04], [3.17, 12.83, 27.19], [2.88, 10.21, 27.52], [1.15, 5.53, 26.3], [1.17, 9.72, 26.4], [0.68, 7.65, 26.53]], "largest_force_eV_per_A": 0.015}, "run_times": ["structure search with the learned potential PET-MAD and D3 (183 atoms): 651 s on 16 vCPUs (Intel Xeon).", "r²SCAN+rVV10 potentials and edges of a bulk crystal in our DFT code, 2 runs (6 to 14 atoms): 4 to 5 s each on 16 vCPUs (AMD EPYC).", "HSE06 band edges of a bulk crystal in our DFT code, 2 runs (6 to 14 atoms): 7 s each on 16 vCPUs (AMD EPYC).", "r²SCAN+rVV10 relaxation of a slab in our DFT code, 3 runs (84 to 183 atoms): 114 to 998 s each on 16 vCPUs (AMD EPYC, Intel Xeon).", "r²SCAN+rVV10 single point of a slab in our DFT code, 3 runs (84 to 183 atoms): 92 to 278 s each on 16 vCPUs (AMD EPYC)."]}